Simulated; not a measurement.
{"property": "local vibrational modes of a defect", "host": "4H-SiC", "formula": "SiC", "defect": "Mg on a site of Si paired with P on a site of C", "symbol": "Mg_Si–P_C", "charge": "-1", "space_group_of_the_host": "P6_3mc", "series": ["Local modes of Mg on a site of Si paired with another defect, in 4H-SiC", "Local modes of Mg_Si–P_C in 4H-SiC, by charge", "Local modes of Mg_Si–P_C(-1) across hosts"], "method": "Every value is calculated by DFT, and not measured, in the plane-wave PAW program VASP 6.6.1, and is in the meta-GGA r²SCAN unless it's under another method's name. The cell has 96 sites, on the lattice of r²SCAN in our DFT code, with one mean-value k-point, a cutoff of 500 eV and the PAW files C_GW_new, Mg, P_GW and Si. Its charge has a uniform background, and its forces no correction for that. Each run began with a rough one in PBEsol, from neutral atoms, whose mismatch in charge can set off a BRMIX warning there. The form and spin that it starts from were the lowest at this charge in HSE06, in a search of many sites, shapes and spins in our DFT code, on an earlier build, in which this charge is stable for some Fermi levels. That leaves out states whose carrier spreads into the host's bands. Such a search misses a lower form in about 4% of cases. r²SCAN relaxed that start, and moved the light atom (Mg#1) by ±0.02 Å along three axes. The other force constants began as the perfect supercell's in r²SCAN, with guessed springs for new bonds. Those that a local mode needs were then calculated, by further moves along it, until at least 95% of it lay along calculated moves. That analysis is by our own code. To compare methods, the screened hybrid HSE06 and the GGAs PBEsol and RPBE were each set to relax the defect in that cell, and to move it there along the highest of those modes, up to three (only the highest of a degenerate set), allowing for a small change in their shape. All keep that one lattice. Each method's own would change its values. There is no dispersion term, spin–orbit coupling, temperature or zero-point expansion of the lattice.", "lab_check": "For modes of heavier atoms, r²SCAN passed a check against 45 measured lines in semiconductors, with none in an oxide. It found no mode for one. Its harmonic values of the rest were 2.0% off on average and 9% at worst, and its changes between defects in one host were 8% off, with the right sign in 269 of the 270 that were over 3%. HSE06 was about 2% off, and PBEsol and RPBE 3 to 4% too low. Over both H and heavier atoms, 45 isotope shifts were 4.6% off. Most of the measured lines were read in abstracts, reviews and tables, and no mode in a gap of the host's bands was among them.", "known_error": "In 95 defects in oxides, nitrides and other crystals with wide gaps, a cell of about twice this size changed local modes by 0.5% on average and 2.6% at most, but for one that relaxed otherwise. A 2×2×2 k-mesh changed those of about 120 defects by 0.2% on average and 3% at most. Harder PAW files at 950 eV changed 115 defects' modes by 0.5% on average and 7% at most. Moving every atom changed three defects' by at most 0.2%. A mode near a band's edge can count as local in one cell and not in another, and one can be missed if it's weakly localised, above all in a gap, or if it lies mostly on a displaced neighbour. Under 1,000 cm⁻¹ HSE06's values, which come from its forces, are now and then rough. ", "definitions": "A local mode here lies outside the perfect crystal's phonon bands (over 1% above their top, or in a gap and 2.5% clear of them), and has at least 30% of its kinetic energy on the light atoms and their neighbours. The defect's other atoms may have modes of their own, which are given apart, and only where they were calculated and lie over 2% above the bands. The point group is that of the atoms within about 3 Å of the defect, to 0.05 Å. Modes that it makes degenerate are given as one, at their mean, since the cell's shape and its k-points can split them, and can lower the point group too. Wavenumbers are harmonic unless they're called anharmonic, and are for each element's commonest isotope. Whether a mode shows in infrared absorption or Raman scattering isn't calculated. A light atom's force constants and own wavenumbers are with every other atom held, along its three principal axes, and aren't lines of a spectrum. Its quartiles are those of the wavenumbers among which its kinetic energy along that axis is shared once all atoms move. Inside the host's bands these are rough, since they rest mostly on the perfect crystal's force constants, and are no sharp lines. A small v is a vacancy.", "notes": ["HSE06 has no value for a mode that may mix strongly with others in that method, or that it found unstable.", "PBEsol has no value for a mode that may mix strongly with others in that method, or that it found unstable."], "structure_in_r²SCAN": {"shape": "One P lies on a 4-fold site of C, with 3 Si at 2.12 Å and 1 Mg at 2.32 Å. One Mg lies 0.53 Å from a 4-fold site of Si, with 4 C at 2.04 to 2.57 Å and 1 P at 2.32 Å. Those two atoms are 2.32 Å apart.", "point_group": "C3v", "atoms_Å": {"Mg#1": "0.000 0.000 0.000", "C#2": "-0.001 -2.028 -0.191", "C#3": "-1.757 1.016 -0.188", "C#4": "1.757 1.016 -0.189", "P#5": "0.002 0.000 2.317", "C#6": "0.000 -0.001 -2.570", "Si#7": "-0.001 -1.848 -1.998", "Si#8": "-1.602 0.923 -1.994"}, "largest_force_left_eV/Å": 0.005}, "electrons_in_r²SCAN": {"net_spin_μB": 0, "least_gap_within_one_spin_at_the_k_point_eV": 2.56, "energies_of_other_net_spins_above_it_unrelaxed_eV": {"2 μB": 2.63}}, "top_of_the_host's_phonon_bands_in_r²SCAN": "956 cm⁻¹, from the force constants of a perfect cell of 160 sites. Those lack the long-range field of the longest longitudinal optical waves, which may lie higher, or in a gap. Without that field a gap among the optical bands can also close, and a mode in it then isn't listed.", "local_modes": [{"r²SCAN_wavenumber_cm⁻¹": 975, "degeneracy": 2, "split_in_this_cell_into_cm⁻¹": [976, 974], "lies": "2% above the host's phonon bands, but so near them that the longest longitudinal optical waves, which the cell lacks, may reach it", "motion": "It's mostly a motion of other atoms, with under a tenth of its kinetic energy on Mg#1.", "shares_of_its_kinetic_energy": {"C#3": 0.23, "C#4": 0.2, "C#2": 0.19}, "by_method_cm⁻¹": {"r²SCAN": 976, "HSE06": 981, "PBEsol": 961, "RPBE": 967}, "methods'_range_as_%_of_their_mean": 2.1}, {"r²SCAN_wavenumber_cm⁻¹": 967, "degeneracy": 1, "lies": "1% above the host's phonon bands, but so near them that the longest longitudinal optical waves, which the cell lacks, may reach it", "motion": "It's mostly a motion of other atoms, with under a tenth of its kinetic energy on Mg#1.", "shares_of_its_kinetic_energy": {"C#4": 0.21, "C#2": 0.19, "C#3": 0.18}, "moves_for_a_longest_of_1": {"C#2": "-0.05 -0.49 0.82", "C#3": "-0.38 0.28 0.79", "C#4": "0.39 0.34 0.85", "C#6": "0.00 0.01 -0.20", "Si#7": "0.00 0.08 -0.17", "Si#8": "0.07 -0.04 -0.16"}, "changes_of_bonds_with_those_moves": {"Mg#1–C#2": 0.41, "Mg#1–C#3": 0.39, "Mg#1–C#4": 0.43, "Mg#1–C#6": 0.17}, "by_method_cm⁻¹": {"r²SCAN": 967, "HSE06": 973, "PBEsol": 950, "RPBE": 955}, "methods'_range_as_%_of_their_mean": 2.4}, {"r²SCAN_wavenumber_cm⁻¹": 716, "degeneracy": 2, "split_in_this_cell_into_cm⁻¹": [718, 715], "lies": "in the gap between the host's phonon bands, from 627 to 740 cm⁻¹", "motion": "It's mostly a motion of other atoms, with under a tenth of its kinetic energy on Mg#1.", "shares_of_its_kinetic_energy": {"C#6": 0.2, "C#3": 0.16, "C#4": 0.14, "C#2": 0.13, "Mg#1": 0.09, "Si#7": 0.03, "Si#8": 0.03}, "isotopes_in_r²SCAN": [{"change": "²⁶Mg in place of ²⁴Mg at Mg#1", "wavenumber_cm⁻¹": 714, "shift_cm⁻¹": -2.0}], "by_method_cm⁻¹": {"r²SCAN": 718, "RPBE": 711}, "methods'_range_as_%_of_their_mean": 1.1}, {"r²SCAN_wavenumber_cm⁻¹": 708, "degeneracy": 2, "split_in_this_cell_into_cm⁻¹": [710, 707], "lies": "in the gap between the host's phonon bands, from 627 to 740 cm⁻¹", "motion": "It's mostly a motion of other atoms, with under a tenth of its kinetic energy on Mg#1.", "shares_of_its_kinetic_energy": {"C#6": 0.47, "C#2": 0.07, "C#4": 0.07, "C#3": 0.05, "Si#8": 0.04, "Mg#1": 0.04, "Si#7": 0.04}, "isotopes_in_r²SCAN": [{"change": "²⁶Mg in place of ²⁴Mg at Mg#1", "wavenumber_cm⁻¹": 707, "shift_cm⁻¹": -1.4}]}, {"r²SCAN_wavenumber_cm⁻¹": 688, "degeneracy": 1, "lies": "in the gap between the host's phonon bands, from 627 to 740 cm⁻¹", "motion": "It's mostly a motion of other atoms, with under a tenth of its kinetic energy on Mg#1.", "shares_of_its_kinetic_energy": {"C#4": 0.18, "C#2": 0.18, "C#3": 0.18, "C#6": 0.15}, "moves_for_a_longest_of_1": {"Mg#1": "0.00 0.00 0.09", "C#2": "0.01 -0.89 -0.43", "C#3": "-0.77 0.44 -0.42", "C#4": "0.78 0.44 -0.44", "C#6": "-0.02 0.03 0.91", "Si#7": "0.00 0.08 0.18", "Si#8": "0.08 -0.05 0.19"}, "changes_of_bonds_with_those_moves": {"Mg#1–C#2": 0.94, "Mg#1–C#3": 0.93, "Mg#1–C#4": 0.95, "Mg#1–C#6": -0.82}}], "light_atoms_in_r²SCAN": [{"atom": "Mg#1", "neighbours_Å": {"C#2": 2.037, "C#3": 2.038, "C#4": 2.039, "P#5": 2.317, "C#6": 2.57}, "principal_axes": [{"axis": "-0.09 -1.00 0.00", "force_constant_eV/Å²": 17.6, "own_wavenumber_cm⁻¹": 446, "quartiles_cm⁻¹": [250, 360, 550]}, {"axis": "-1.00 0.09 0.00", "force_constant_eV/Å²": 17.5, "own_wavenumber_cm⁻¹": 445, "quartiles_cm⁻¹": [260, 350, 550]}, {"axis": "0.00 0.00 1.00", "force_constant_eV/Å²": 13.5, "own_wavenumber_cm⁻¹": 392, "quartiles_cm⁻¹": [190, 400, 480]}]}], "bonds_by_method_Å": {"mean from Mg#1 to C#2, C#3 and C#4": {"r²SCAN": 2.038, "HSE06": 2.04, "PBEsol": 2.04, "RPBE": 2.039}}, "host_crystal": {"primitive_cell_Å": ["3.0779 0.0000 0.0000", "-1.5390 2.6655 0.0000", "0.0000 0.0000 10.0772"], "supercell_matrices": {"96 sites": [[4, 2, 0], [-2, 2, 0], [1, 2, 1]]}}, "run_times": ["r²SCAN relaxation, force constants and local modes, in VASP, in the small cell (96 atoms): 13,326 s on 16 vCPUs (Intel Xeon).", "HSE06 relaxation and displacements, in VASP, in the small cell (96 atoms): 1,485 s on 32 vCPUs (Intel Xeon).", "PBEsol relaxation and displacements, in VASP, in the small cell (96 atoms): 393 s on 16 vCPUs (Intel Xeon).", "RPBE relaxation and displacements, in VASP, in the small cell (96 atoms): 415 s on 16 vCPUs (Intel Xeon).", "r²SCAN single point at another spin, in VASP, in the small cell (96 atoms): 288 s on 16 vCPUs (AMD EPYC)."]}